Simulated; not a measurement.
{"formula": "VSe3", "space_group": "P2_1/m", "property": "magnetic ground state among collinear orders", "method": {"name": "r²SCAN+rVV10", "program": "dft", "known_error": "On metals of V to Ni other than oxides and halides in our tests, it told rightly whether a magnet has a net moment or is an antiferromagnet in 82 of 96, made strong magnets' net moments 14% too large on average, and gave moments to 13 of 22 that have no magnetic order. Its competing phases and elements may have used one too. Put on one zero, their energies agreed within 0.13 meV per atom in nine of ten, but about one magnetic run in fifty ended in another state."}, "notes": ["The moments are spins alone, and a site's is that within a sphere whose radius is about 0.4 of its atom's shortest bond.", "A label such as V1 counts that element's sites, in the structure's order.", "Without a U, r²SCAN+rVV10 can turn an insulating sulfide or selenide with moments into a metal, as r²SCAN did GaV₄S₈ in our tests, though most such metals had no gap in HSE06 either.", "r²SCAN+rVV10 can give a metal moments that are too large, or that the real one lacks, and can choose the wrong order."], "caution": "Some of these results are doubtful; see the notes after them.", "values": {"magnetic_order": "antiferromagnetic", "kind_of_order_is_decided_in_this_method": true, "net_moment_μB_per_formula_unit": 0.0, "site_moments_μB": {"V1": [1.18, -1.18], "V2": [1.31, -1.31], "Se4": [0.04, -0.04]}, "list_of_orders": [{"order": "the ground state's order (spins opposed in all of the V1–V1 pairs at 3.48 Å, half at 4.23 Å, all of the V1–V2 pairs at 4.93 Å, half at 6.78 Å and none at 7.36 Å)", "energy_meV_per_magnetic_atom": -8.1}, {"order": "spins opposed in all of the V1–V1 pairs at 3.48 Å, half at 4.23 Å, all of the V1–V2 pairs at 4.93 Å, half at 6.78 Å and all at 7.36 Å", "energy_meV_per_magnetic_atom": -7.6}, {"order": "spins opposed in all of the V1–V1 pairs at 3.48 Å, half at 4.23 Å, none of the V1–V2 pairs at 4.93 Å, half at 6.78 Å and none at 7.36 Å", "energy_meV_per_magnetic_atom": -4.0}, {"order": "parallel spins", "energy_meV_per_magnetic_atom": 0}]}, "structure": {"cell": {"a": 10.049, "b": 3.452, "c": 10.523, "beta": 107.21}, "sites": [["V", "2e", 0.0192, 0.25, 0.3222], ["V", "2e", 0.3596, 0.25, 0.7689], ["Se", "2e", 0.1209, 0.25, 0.5908], ["Se", "2e", 0.4434, 0.25, 0.1359], ["Se", "2e", 0.5494, 0.25, 0.3656], ["Se", "2e", 0.7718, 0.25, 0.1417], ["Se", "2e", 0.7829, 0.25, 0.6432], ["Se", "2e", 0.9445, 0.25, 0.8483]], "relaxed_in": "r²SCAN+rVV10", "starting_structure": "a guess, made by putting other elements into another crystal's structure, and relaxing or resizing it with learned potentials"}, "ground_state": {"method": "r²SCAN+rVV10", "program": "dft", "energy_above_hull_meV_per_atom": 48}, "notes_on_the_results": {"notes": ["By their coarse meshes of k-points, the list's energies can be several meV off.", "Spins are opposed in all of the V1–V1 pairs at 3.45 Å and in all of the V2–V2 pairs at 3.45 Å.", "This is the lowest state found from 23 collinear starts. The list's distances and energies, per V, are from rougher runs with fewer k-points, on the structure relaxed from parallel spins. With the two compared states relaxed and with the full k-points, this state lies 11.7 meV per V below parallel spins. The list leaves out further states, from −3.1 up.", "By our own fit to the orders' energies, the couplings compete. So a non-collinear order, which this search leaves out, may be lower.", "In its magnetic order, a distortion shifts atoms by up to 0.01 Å, which is averaged out in the structure that is given."]}}